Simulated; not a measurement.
{"series": "Diffusion of Mn along the Σ13 (431)[-111] symmetric tilt boundary of metals", "what_changes": "the host", "about": "These values are gathered from the members' own records, and the series may have further members that aren't given here. A pair of members is compared in the methods that have both. The methods disagree on it if two put it in opposite orders, each by more than any stated margin, and it's otherwise too close to tell if one is within that margin. Signs are counted likewise. A percentage is null where the mean size is within the margin. Agreement between methods doesn't show that they're right.", "quantities": [{"quantity": "activation energy in the easiest direction, in eV", "methods_and_checks": ["r²SCAN forms and saddles in the DFT code, from a learned potential's search, with the other methods as single points on those structures, scaled to their own lattices. They're at 0 K, with one defect in a small periodic cell. Each activation energy counts from the lowest state in its own cell, so a boundary that binds the mover can have a higher one than the crystal and still carry more. H, B, C, N and O were made to travel only as interstitials. This sort missed its lab check, of activation energies in metals. Differences between guests in one metal were off by 0.41 eV, or 148% of their measured size. Differences between metals' self-diffusion were off by 0.50 eV, or 54% of their measured size. Most guests' measurements are of the triple product, which includes segregation, and were compared with the route's top over the guest in the perfect crystal. The median of three of our higher-energy boundaries stood for a polycrystal. Each was taken in its easiest direction, though a real polycrystal needs the harder ones too."], "members": [{"member": "Cu (fcc)", "r²SCAN": 1.53, "PBEsol": 1.62, "RPBE": 1.33}, {"member": "Mo (bcc)", "r²SCAN": 2.19, "PBEsol": 1.94, "RPBE": 1.9}], "agreement": {"margin": 0.05, "PBEsol against r²SCAN": {"on_each_member's_sign": {"agree": 2, "disagree": 0}, "on_each_pair's_order": {"agree": 1, "disagree": 0}, "mean_difference": -0.08, "mean_absolute_difference_as_percent_of_the_mean_size": 9.1, "mean_absolute_difference_in_changes_between_members_as_percent_of_their_mean_size": 51.5}, "RPBE against r²SCAN": {"on_each_member's_sign": {"agree": 2, "disagree": 0}, "on_each_pair's_order": {"agree": 1, "disagree": 0}, "mean_difference": -0.245, "mean_absolute_difference_as_percent_of_the_mean_size": 13.2, "mean_absolute_difference_in_changes_between_members_as_percent_of_their_mean_size": 13.6}}}, {"quantity": "segregation energy of the lowest state, in eV (negative where it's bound)", "methods_and_checks": ["r²SCAN forms and saddles in the DFT code, from a learned potential's search, with the other methods as single points on those structures, scaled to their own lattices. They're at 0 K, with one defect in a small periodic cell. Each activation energy counts from the lowest state in its own cell, so a boundary that binds the mover can have a higher one than the crystal and still carry more. H, B, C, N and O were made to travel only as interstitials. This sort missed its lab check, of activation energies in metals. Differences between guests in one metal were off by 0.41 eV, or 148% of their measured size. Differences between metals' self-diffusion were off by 0.50 eV, or 54% of their measured size. Most guests' measurements are of the triple product, which includes segregation, and were compared with the route's top over the guest in the perfect crystal. The median of three of our higher-energy boundaries stood for a polycrystal. Each was taken in its easiest direction, though a real polycrystal needs the harder ones too."], "members": [{"member": "Cu (fcc)", "r²SCAN": -0.43, "PBEsol": -0.28, "RPBE": -0.27}, {"member": "Mo (bcc)", "r²SCAN": -0.33, "PBEsol": -0.74, "RPBE": -0.51}], "agreement": {"margin": 0.05, "PBEsol against r²SCAN": {"on_each_member's_sign": {"agree": 2, "disagree": 0}, "on_each_pair's_order": {"agree": 0, "disagree": 1}, "mean_difference": -0.13, "mean_absolute_difference_as_percent_of_the_mean_size": 73.7, "mean_absolute_difference_in_changes_between_members_as_percent_of_their_mean_size": 560.0}, "RPBE against r²SCAN": {"on_each_member's_sign": {"agree": 2, "disagree": 0}, "on_each_pair's_order": {"agree": 0, "disagree": 1}, "mean_difference": -0.01, "mean_absolute_difference_as_percent_of_the_mean_size": 44.7, "mean_absolute_difference_in_changes_between_members_as_percent_of_their_mean_size": 340.0}}}, {"quantity": "activation energy in the easiest direction less the perfect crystal's, in eV", "methods_and_checks": ["r²SCAN forms and saddles in the DFT code, from a learned potential's search, with the other methods as single points on those structures, scaled to their own lattices. They're at 0 K, with one defect in a small periodic cell. Each activation energy counts from the lowest state in its own cell, so a boundary that binds the mover can have a higher one than the crystal and still carry more. H, B, C, N and O were made to travel only as interstitials. This sort missed its lab check, of activation energies in metals. Differences between guests in one metal were off by 0.41 eV, or 148% of their measured size. Differences between metals' self-diffusion were off by 0.50 eV, or 54% of their measured size. Most guests' measurements are of the triple product, which includes segregation, and were compared with the route's top over the guest in the perfect crystal. The median of three of our higher-energy boundaries stood for a polycrystal. Each was taken in its easiest direction, though a real polycrystal needs the harder ones too."], "members": [{"member": "Cu (fcc)", "r²SCAN": -0.36, "PBEsol": -0.41, "RPBE": -0.31}, {"member": "Mo (bcc)", "r²SCAN": -2.17, "PBEsol": -2.07, "RPBE": -1.93}], "agreement": {"margin": 0.05, "PBEsol against r²SCAN": {"on_each_member's_sign": {"agree": 2, "disagree": 0}, "on_each_pair's_order": {"agree": 1, "disagree": 0}, "mean_difference": 0.025, "mean_absolute_difference_as_percent_of_the_mean_size": 5.9, "mean_absolute_difference_in_changes_between_members_as_percent_of_their_mean_size": 8.3}, "RPBE against r²SCAN": {"on_each_member's_sign": {"agree": 2, "disagree": 0}, "on_each_pair's_order": {"agree": 1, "disagree": 0}, "mean_difference": 0.145, "mean_absolute_difference_as_percent_of_the_mean_size": 11.5, "mean_absolute_difference_in_changes_between_members_as_percent_of_their_mean_size": 10.5}}}, {"quantity": "activation energy of that mover's dilute flux in the easiest direction less the perfect crystal's, in eV (with the segregation energy counted)", "methods_and_checks": ["r²SCAN forms and saddles in the DFT code, from a learned potential's search, with the other methods as single points on those structures, scaled to their own lattices. They're at 0 K, with one defect in a small periodic cell. Each activation energy counts from the lowest state in its own cell, so a boundary that binds the mover can have a higher one than the crystal and still carry more. H, B, C, N and O were made to travel only as interstitials. This sort missed its lab check, of activation energies in metals. Differences between guests in one metal were off by 0.41 eV, or 148% of their measured size. Differences between metals' self-diffusion were off by 0.50 eV, or 54% of their measured size. Most guests' measurements are of the triple product, which includes segregation, and were compared with the route's top over the guest in the perfect crystal. The median of three of our higher-energy boundaries stood for a polycrystal. Each was taken in its easiest direction, though a real polycrystal needs the harder ones too."], "members": [{"member": "Cu (fcc)", "r²SCAN": -0.79, "PBEsol": -0.69, "RPBE": -0.58}, {"member": "Mo (bcc)", "r²SCAN": -2.51, "PBEsol": -2.81, "RPBE": -2.43}], "agreement": {"margin": 0.05, "PBEsol against r²SCAN": {"on_each_member's_sign": {"agree": 2, "disagree": 0}, "on_each_pair's_order": {"agree": 1, "disagree": 0}, "mean_difference": -0.1, "mean_absolute_difference_as_percent_of_the_mean_size": 12.1, "mean_absolute_difference_in_changes_between_members_as_percent_of_their_mean_size": 23.3}, "RPBE against r²SCAN": {"on_each_member's_sign": {"agree": 2, "disagree": 0}, "on_each_pair's_order": {"agree": 1, "disagree": 0}, "mean_difference": 0.145, "mean_absolute_difference_as_percent_of_the_mean_size": 8.8, "mean_absolute_difference_in_changes_between_members_as_percent_of_their_mean_size": 7.6}}}]}